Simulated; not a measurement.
{"formula": "AgGaCr4Se8", "space_group": "F-43m", "property": "magnetic ground state among collinear orders", "method": {"name": "r²SCAN", "program": "dft", "known_error": "On insulators without a U in our tests, it told rightly whether a magnet has a net moment or is an antiferromagnet in 124 of 135, missed measured ordered moments by 0.4 μB on average, and gave an order to 9 of 22 that really have none. Its competing phases and elements may have used one too. Put on one zero, their energies agreed within 0.13 meV per atom in nine of ten, but about one magnetic run in fifty ended in another state."}, "notes": ["The moments are spins alone, and a site's is that within a sphere whose radius is about 0.4 of its atom's shortest bond.", "A label such as Se1 counts that element's sites, in the structure's order."], "caution": "Some of these results are doubtful; see the notes after them.", "values": {"magnetic_order": "ferromagnetic", "kind_of_order_is_decided_in_this_method": true, "net_moment_μB_per_formula_unit": 12.0, "magnetisation_T": 0.46, "site_moments_μB": {"Ag": -0.04, "Ga": 0.03, "Cr": 2.92, "Se1": -0.06, "Se2": -0.14}, "list_of_orders": [{"order": "parallel spins", "energy_meV_per_magnetic_atom": 0}, {"order": "spins opposed in none of the Cr–Cr pairs at 3.65 Å and half at 3.88 Å", "energy_meV_per_magnetic_atom": 1.4}, {"order": "spins opposed in none of the Cr–Cr pairs at 3.65 Å and 2/3 at 3.88 Å", "energy_meV_per_magnetic_atom": 2.1}, {"order": "spins opposed in 2/3 of the Cr–Cr pairs at 3.65 Å and none at 3.88 Å", "energy_meV_per_magnetic_atom": 44}]}, "structure": {"cell": {"a": 10.648}, "sites": [["Ag", "4a", 0, 0, 0], ["Ga", "4c", 0.25, 0.25, 0.25], ["Cr", "16e", 0.6287, 0.6287, 0.6287], ["Se", "16e", 0.3838, 0.3838, 0.3838], ["Se", "16e", 0.8616, 0.8616, 0.8616]], "relaxed_in": "r²SCAN", "starting_structure": "a guess, made by putting other elements into another crystal's structure, and relaxing or resizing it with learned potentials"}, "ground_state": {"method": "r²SCAN", "program": "dft", "energy_above_hull_meV_per_atom": 0}, "notes_on_the_results": {"notes": ["By their coarse meshes of k-points, the list's energies can be several meV off.", "This is the lowest state found from eight collinear starts. The list's distances and energies, per Cr, are from rougher runs with fewer k-points, on the structure relaxed from parallel spins. With the two compared states relaxed and with the full k-points, the best other state lies 1.1 meV per Cr higher. The gap depends on the magnetic order: on the k-points of the final runs in r²SCAN, an order with opposed spins at +1.1 meV per Cr has a gap about 0.6 eV wider than the given order's. The list leaves out further states, from +48 up.", "Calculated moments can open a gap as narrow as this crystal's in one that is really a metal, as r²SCAN's do in TaSe₂, though a real gap may also be wider."]}}